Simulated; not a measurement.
{"material": "P4/mmm TaRu(101) on R-3m RbSmSe₂(10-14)", "family": "metals on semiconductors and insulators", "design": {"substrate": "RbSmSe2", "film": "TaRu", "fit": 1}, "method": "One abrupt interface between two stoichiometric slabs in vacuum, at 0 K, with the film strained to the substrate. Indices are on the axes of each space group's standard setting. Each crystal was relaxed beforehand in r²SCAN+rVV10 in VASP. The learned potential PET-MAD ranked its faces and endings, and with D3 chose the arrangement, and but for magnetic metals and some other magnets set the film's thinning and inner displacements and each slab's far face, which DFT holds as they are. r²SCAN+rVV10 in our DFT code (PAW, 480 eV, dipole correction) relaxed up to 6 Å on each side of the interface, and the same atoms of each slab alone, for up to three pairs of endings. The values are those of the pair with the highest work of separation less the cost of its two cuts, which is the potential's less what the bare slabs gain in DFT. Band edges are those of the unstrained bulk crystals in HSE06, plus any spin–orbit shift from r²SCAN in VASP, lined up by the atoms' potentials in each slab's middle, and followed to the interface along any field there.", "check_against_measurements": {"summary": "The barriers were compared with published measurements on 249 pairs, whatever face was measured and with a pair's two barriers related by its measured gap, and were 0.45 eV off for electrons and 0.53 for holes (root mean square), with the largest misses on wide gaps. Their differences between two substrates under one metal beat predicting none, though for electrons only narrowly without the gaps of over 5 eV, but those between two metals on one substrate didn't: they were 0.44 eV off against 0.38, though 70% of those measured at 0.2 eV or more had the right sign. The works were compared with those of 62 pairs, mostly from liquid drops on ceramics or glass and then raised by 28% (the median by which the solid metals' calculated surface energies exceed their liquids' measured surface tensions), and were 0.76 J/m² too high on average, most of all on nitrides, SiC and diamond, and their differences were worse than predicting none (1.04 against 0.54 J/m²). The dipole is unchecked. Where two metals' barriers were calculated to differ by 0.65 eV or more, the measured difference was typically a third of that, so a ranking of metals is the calculation's, and may not hold in real contacts. The 25 electron barriers that were calculated at 0.6 eV or less, with 1.5 eV or more for holes, were 0.5 eV too low on average. About a fifth of the library was added after this comparison: most of its magnets, ordered alloys and semimetals, every crystal of over 24 atoms, and those with Pr, Nd or a noble gas. Eleven electron barriers with those metals, seven of them Cr's, were then 0.77 eV off, or 0.43 without Cr on BN, which was 2.2 eV too low. Three more were stopped unfinished.", "properties": {"electron barrier": {"bar": "missed, with an error in a change of substrate of 0.63 eV, against a bar of 0.40 and 1.31 for predicting no change", "least_change_taken_as_resolved": "0.65 eV"}, "hole barrier": {"bar": "missed, with an error in a change of substrate of 0.80 eV, against a bar of 0.40 and 1.71 for predicting no change", "least_change_taken_as_resolved": "0.8 eV"}}, "failed": {"a barrier's change between two metals on one substrate": "an error of 0.44 eV, against a bar of 0.40 and 0.38 for predicting no change", "work of separation": "an error in a change of 1.04 J/m², against a bar of 0.45 and 0.54 for predicting no change"}}, "known_limit": "Against measurements of liquid metals on crystals with a gap, this method's works of separation did worse than predicting no change. They are those of ideal, clean faces, and can be many times the measured ones, above all on diamond, SiC and nitrides. Where our DFT code holds a lanthanide's 4f shell in the core, it uses pslibrary's PAW files with an added f projector. That projector was set by agreement with VASP, so a repeat in VASP isn't wholly independent.", "warnings": ["The 4f electrons of Sm are held in the core, as for a trivalent atom, by pslibrary's PAW files with an added f projector that was set by agreement with VASP.", "Nothing tests how far the two crystals would react in time, or whether this interface could be grown. Other faces, endings or oxygen contents can give very different values."], "substrate": {"formula": "RbSmSe2", "space_group": "R-3m", "lattice_lengths_A": [4.289, 4.289, 23.726], "face": "(10-14)", "cells_in_the_ending": 1, "outer_planes_before_relaxing": "RbSmSe, Se at 0.4 Å", "on_the_relaxed_bare_face": "each element's outermost atom lies at a depth of 0.0 Å for Rb, 0.0 Å for Se and 0.4 Å for Sm", "hse06_gap_eV": 2.51, "r2scan_rvv10_gap_without_spin_orbit_coupling_eV": 2.19, "spin_orbit_coupling_included": true, "bare_ionisation_energy_eV": 4.91, "bare_electron_affinity_eV": 2.4}, "film": {"formula": "TaRu", "space_group": "P4/mmm", "lattice_lengths_A": [3.042, 3.042, 3.378], "face": "(101)", "cells_in_the_ending": 1, "outer_planes_before_relaxing": "TaRu, TaRu at 2.3 Å", "on_the_relaxed_bare_face": "each element's outermost atom lies at a depth of 0.0 Å for Ta and 0.3 Å for Ru", "note": "The lattice lengths are the unstrained crystal's, and the bare levels the strained film's.", "bare_work_function_eV": 4.74}, "fit": "9 cells of TaRu(101) on 3 of RbSmSe₂(10-14), with [2-1-2] along [20-2-1], in 120.1 Å² and 180 atoms; the film is strained by +0.1% and −3.7% in the plane and +2.0% along its normal", "values": {"electron_barrier_eV": 0.31, "hole_barrier_eV": 2.2, "work_of_separation_J_per_m2": 1.16, "shortest_distance_across_A": 2.67, "interface_dipole_eV": 2.04}, "standard_errors": {}, "definitions": {"electron_barrier_eV": "The substrate's conduction edge less the Fermi level.", "hole_barrier_eV": "The Fermi level less the substrate's valence edge.", "work_of_separation_J_per_m2": "The energy to part the interface into two relaxed slabs, with the film still strained.", "shortest_distance_across_A": "The shortest distance between an atom of the substrate and one of the film.", "interface_dipole_eV": "How far joining raises the film's levels against the substrate's, from where a common vacuum level puts them."}, "search": ["the learned potential PET-MAD, with D3's dispersion, relaxed 32 placings, and has a work of separation of 1.28 J/m² for this one", "RbSmSe₂ ends, before relaxing and in one cell of its face, in RbSmSe, Se at 0.4 Å", "TaRu ends, before relaxing and in one cell of its face, in TaRu, TaRu at 2.3 Å", "the potential has no spin, and was given Y in place of Sm"], "other_endings": [], "bonding": "shortest distance across 2.67 Å (Ru–Se, the film's atom first); contacts within 1.17 times their covalent radii and 0.7 Å of both atoms' shortest: Ru–Se 4.2 per nm² at 2.67–2.95 Å, Ta–Se 8.3 per nm² at 2.68–3.22 Å, Ru–Sm 3.3 per nm² at 2.87–3.50 Å, Ta–Sm 3.3 per nm² at 3.09–3.42 Å, Ta–Rb 2.5 per nm² at 3.18–3.62 Å, Ru–Rb 1.7 per nm² at 3.35–3.37 Å", "structure": {"cell_A": [[0.0, 9.331, 0.0], [-12.867, 0.0, 0.0], [0.0, 0.0, 43.2]], "symbols": "Se Rb Sm Se Se Rb Sm Se Se Rb Sm Se Se Rb Sm Se Se Rb Sm Se Se Rb Sm Se Se Rb Sm Se Se Rb Sm Se Se Rb Sm Se Se Rb Sm Se Se Rb Sm Se Se Rb Sm Se Se Rb Sm Se Se Rb Sm Se Se Rb Sm Se Se Rb Sm Se Se Rb Sm Se Se Rb Sm Se Ta Ru Ta Ru Ta Ru Ta Ru Ta Ru Ta Ru Ta Ru Ta Ru Ta Ru Ta Ru Ta Ru Ta Ru Ta Ru Ta Ru Ta Ru Ta Ru Ta Ru Ta Ru Ta Ru Ta Ru Ta Ru Ta Ru Ta Ru Ta Ru Ta Ru Ta Ru Ta Ru Ta Ru Ta Ru Ta Ru Ta Ru Ta Ru Ta Ru Ta Ru Ta Ru Ta Ru Ta Ru Ta Ru Ta Ru Ta Ru Ta Ru Ta Ru Ta Ru Ta Ru Ta Ru Ta Ru Ta Ru Ta Ru Ta Ru Ta Ru Ta Ru Ta Ru Ta Ru Ta Ru", "substrate_atoms": 72, "positions_from_the_learned_potential_A": [[-4.29, 2.34, 6.54], [-6.43, 8.87, 6.57], [-6.43, 4.13, 7.01], [-8.58, 6.13, 6.99], [-6.43, 4.21, 9.76], [-8.58, 1.47, 9.83], [-8.58, 6.2, 9.86], [-6.44, 8.13, 10.07], [-4.29, 6.08, 12.75], [-6.43, 3.42, 12.96], [-6.43, 8.08, 12.96], [-8.58, 0.76, 13.16], [-6.43, 8.05, 15.9], [-8.58, 5.39, 16.1], [-8.58, 0.72, 16.1], [-6.43, 2.73, 16.31], [-4.23, 0.7, 18.99], [-6.44, 7.27, 19.2], [-6.47, 2.63, 19.17], [-8.57, 4.6, 19.46], [-6.44, 2.33, 22.04], [-8.7, 9.08, 22.04], [-8.48, 4.23, 22.47], [-6.62, 6.48, 22.63], [-12.87, 2.34, 6.54], [-2.14, 8.87, 6.57], [-2.15, 4.13, 7.01], [-4.29, 6.13, 6.99], [-2.15, 4.21, 9.76], [-4.29, 1.47, 9.83], [-4.29, 6.2, 9.86], [-2.15, 8.13, 10.07], [-0.0, 6.08, 12.75], [-2.14, 3.42, 12.96], [-2.14, 8.08, 12.96], [-4.29, 0.76, 13.16], [-2.14, 8.05, 15.9], [-4.29, 5.39, 16.1], [-4.29, 0.72, 16.1], [-2.14, 2.73, 16.31], [-0.03, 0.71, 18.97], [-2.14, 7.29, 19.27], [-2.14, 2.68, 19.07], [-4.26, 4.58, 19.44], [-2.13, 2.81, 22.86], [-4.34, 9.16, 22.13], [-4.54, 4.54, 22.28], [-2.22, 6.61, 22.95], [-8.58, 2.34, 6.54], [-10.72, 8.87, 6.57], [-10.72, 4.13, 7.01], [-0.0, 6.13, 6.99], [-10.72, 4.21, 9.76], [-0.0, 1.47, 9.83], [-0.0, 6.2, 9.86], [-10.72, 8.13, 10.07], [-8.58, 6.08, 12.75], [-10.72, 3.42, 12.96], [-10.72, 8.08, 12.96], [-12.87, 0.76, 13.16], [-10.72, 8.05, 15.9], [-12.87, 5.39, 16.1], [-12.87, 0.72, 16.1], [-10.72, 2.73, 16.31], [-8.6, 0.67, 18.93], [-10.73, 7.26, 19.22], [-10.69, 2.68, 19.17], [-0.04, 4.61, 19.51], [-10.71, 2.52, 22.05], [-0.02, 0.11, 22.14], [-12.81, 4.69, 22.43], [-10.59, 6.35, 22.8], [-10.69, 0.87, 36.66], [-12.83, 8.65, 36.4], [-11.41, 8.13, 34.32], [-12.12, 1.39, 34.34], [-10.71, 0.82, 32.02], [-12.86, 8.59, 32.02], [-11.46, 7.95, 29.65], [-12.17, 1.28, 29.84], [-10.96, 0.3, 27.46], [-0.27, 7.94, 27.3], [-11.61, 7.55, 25.01], [-12.42, 0.69, 25.36], [-0.68, 1.91, 36.66], [-2.83, 0.35, 36.4], [-1.4, 9.16, 34.32], [-2.12, 2.43, 34.34], [-0.7, 1.85, 32.02], [-2.85, 0.3, 32.02], [-1.43, 8.99, 29.66], [-2.17, 2.3, 29.84], [-0.97, 1.31, 27.48], [-3.1, 9.01, 27.31], [-1.65, 8.45, 25.06], [-2.44, 1.66, 25.22], [-12.12, 6.06, 36.66], [-1.4, 4.5, 36.4], [-12.84, 3.98, 34.32], [-0.69, 6.57, 34.34], [-12.14, 6.0, 32.02], [-1.42, 4.44, 32.02], [-0.04, 3.82, 29.65], [-0.75, 6.42, 29.85], [-12.41, 5.44, 27.41], [-1.7, 3.84, 27.24], [-0.27, 3.2, 25.09], [-0.96, 5.89, 25.22], [-3.54, 2.94, 36.66], [-5.69, 1.39, 36.4], [-4.26, 0.87, 34.32], [-4.98, 3.46, 34.34], [-3.56, 2.89, 32.02], [-5.71, 1.33, 32.02], [-4.3, 0.7, 29.66], [-5.05, 3.34, 29.84], [-3.84, 2.36, 27.46], [-6.0, 0.74, 27.29], [-4.58, 0.23, 25.26], [-5.26, 2.81, 25.26], [-2.11, 7.09, 36.66], [-4.26, 5.54, 36.4], [-2.83, 5.02, 34.32], [-3.55, 7.61, 34.34], [-2.13, 7.04, 32.02], [-4.28, 5.48, 32.02], [-2.9, 4.84, 29.67], [-3.6, 7.48, 29.84], [-2.41, 6.46, 27.46], [-4.55, 4.88, 27.27], [-3.11, 4.36, 24.98], [-3.84, 6.92, 25.27], [-6.4, 3.98, 36.66], [-8.55, 2.43, 36.4], [-7.12, 1.91, 34.32], [-7.83, 4.5, 34.34], [-6.42, 3.93, 32.02], [-8.57, 2.37, 32.02], [-7.16, 1.75, 29.65], [-7.91, 4.38, 29.83], [-6.69, 3.39, 27.43], [-8.82, 1.81, 27.29], [-7.43, 1.4, 24.94], [-8.19, 3.87, 25.24], [-4.97, 8.13, 36.66], [-7.12, 6.58, 36.4], [-5.69, 6.05, 34.32], [-6.4, 8.65, 34.34], [-4.99, 8.07, 32.02], [-7.14, 6.52, 32.02], [-5.75, 5.89, 29.66], [-6.47, 8.53, 29.85], [-5.27, 7.48, 27.45], [-7.43, 5.94, 27.27], [-6.05, 5.39, 25.02], [-6.71, 8.04, 25.23], [-9.26, 5.02, 36.66], [-11.4, 3.46, 36.4], [-9.98, 2.94, 34.32], [-10.69, 5.54, 34.34], [-9.28, 4.96, 32.02], [-11.43, 3.41, 32.02], [-10.02, 2.79, 29.66], [-10.75, 5.4, 29.83], [-9.56, 4.41, 27.4], [-11.65, 2.85, 27.28], [-10.34, 2.25, 24.74], [-11.02, 4.87, 25.18], [-7.83, 9.17, 36.66], [-9.98, 7.61, 36.4], [-8.55, 7.09, 34.32], [-9.26, 0.35, 34.34], [-7.85, 9.11, 32.02], [-10.0, 7.55, 32.02], [-8.61, 6.93, 29.64], [-9.32, 0.24, 29.85], [-8.12, 8.57, 27.4], [-10.28, 6.94, 27.24], [-8.84, 6.52, 24.93], [-9.55, 9.12, 25.31]], "relaxed_positions_A": [[-4.29, 2.34, 6.54], [-6.43, 8.87, 6.57], [-6.43, 4.13, 7.01], [-8.58, 6.13, 6.99], [-6.43, 4.21, 9.76], [-8.58, 1.47, 9.83], [-8.58, 6.2, 9.86], [-6.44, 8.13, 10.07], [-4.29, 6.08, 12.75], [-6.43, 3.42, 12.96], [-6.43, 8.08, 12.96], [-8.58, 0.76, 13.16], [-6.43, 8.05, 15.9], [-8.58, 5.39, 16.1], [-8.58, 0.72, 16.1], [-6.43, 2.73, 16.31], [-4.24, 0.69, 19.02], [-6.46, 7.33, 19.27], [-6.47, 2.66, 19.25], [-8.58, 4.67, 19.48], [-6.49, 2.28, 22.13], [-8.74, 9.1, 22.07], [-8.53, 4.28, 22.5], [-6.62, 6.56, 22.77], [-12.87, 2.34, 6.54], [-2.14, 8.87, 6.57], [-2.15, 4.13, 7.01], [-4.29, 6.13, 6.99], [-2.15, 4.21, 9.76], [-4.29, 1.47, 9.83], [-4.29, 6.2, 9.86], [-2.15, 8.13, 10.07], [0.0, 6.08, 12.75], [-2.14, 3.42, 12.96], [-2.14, 8.08, 12.96], [-4.29, 0.76, 13.16], [-2.14, 8.05, 15.9], [-4.29, 5.39, 16.1], [-4.29, 0.72, 16.1], [-2.14, 2.73, 16.31], [-0.04, 0.71, 19.0], [-2.16, 7.32, 19.3], [-2.15, 2.73, 19.16], [-4.3, 4.65, 19.45], [-2.11, 2.85, 22.92], [-4.32, 9.2, 22.15], [-4.5, 4.56, 22.37], [-2.29, 6.66, 22.98], [-8.58, 2.34, 6.54], [-10.72, 8.87, 6.57], [-10.72, 4.13, 7.01], [-0.0, 6.13, 6.99], [-10.72, 4.21, 9.76], [-0.0, 1.47, 9.83], [-0.0, 6.2, 9.86], [-10.72, 8.13, 10.07], [-8.58, 6.08, 12.75], [-10.72, 3.42, 12.96], [-10.72, 8.08, 12.96], [-12.87, 0.76, 13.16], [-10.72, 8.05, 15.9], [-12.87, 5.39, 16.1], [-12.87, 0.72, 16.1], [-10.72, 2.73, 16.31], [-8.61, 0.66, 18.97], [-10.74, 7.32, 19.26], [-10.72, 2.71, 19.26], [-0.04, 4.7, 19.51], [-10.76, 2.48, 22.14], [-0.13, 0.13, 22.15], [-12.82, 4.78, 22.49], [-10.55, 6.42, 22.93], [-10.7, 0.83, 36.74], [-12.84, 8.6, 36.48], [-11.42, 8.08, 34.4], [-12.13, 1.35, 34.42], [-10.72, 0.77, 32.1], [-12.87, 8.55, 32.1], [-11.47, 7.93, 29.7], [-12.17, 1.25, 29.95], [-10.92, 0.3, 27.54], [-0.22, 7.99, 27.37], [-11.59, 7.56, 25.13], [-12.37, 0.7, 25.39], [-0.69, 1.86, 36.74], [-2.84, 0.31, 36.48], [-1.41, 9.12, 34.4], [-2.13, 2.38, 34.42], [-0.71, 1.81, 32.1], [-2.86, 0.25, 32.1], [-1.46, 8.96, 29.7], [-2.17, 2.28, 29.96], [-0.93, 1.31, 27.56], [-3.07, 9.03, 27.36], [-1.63, 8.48, 25.15], [-2.42, 1.64, 25.28], [-12.13, 6.01, 36.74], [-1.41, 4.46, 36.48], [-12.85, 3.94, 34.4], [-0.7, 6.53, 34.42], [-12.15, 5.95, 32.1], [-1.43, 4.4, 32.1], [-0.03, 3.78, 29.7], [-0.75, 6.39, 29.95], [-12.37, 5.45, 27.49], [-1.65, 3.87, 27.36], [-0.26, 3.22, 25.15], [-0.91, 5.93, 25.32], [-3.55, 2.9, 36.74], [-5.7, 1.35, 36.48], [-4.27, 0.82, 34.4], [-4.99, 3.42, 34.42], [-3.57, 2.84, 32.1], [-5.72, 1.29, 32.1], [-4.31, 0.67, 29.69], [-5.04, 3.31, 29.96], [-3.78, 2.36, 27.54], [-5.97, 0.77, 27.36], [-4.55, 0.26, 25.3], [-5.23, 2.86, 25.34], [-2.12, 7.05, 36.74], [-4.27, 5.49, 36.48], [-2.84, 4.97, 34.4], [-3.56, 7.57, 34.42], [-2.14, 6.99, 32.1], [-4.29, 5.44, 32.1], [-2.9, 4.81, 29.71], [-3.6, 7.45, 29.95], [-2.38, 6.48, 27.53], [-4.51, 4.91, 27.37], [-3.03, 4.35, 25.1], [-3.78, 6.93, 25.32], [-6.41, 3.94, 36.74], [-8.56, 2.38, 36.48], [-7.13, 1.86, 34.4], [-7.84, 4.46, 34.42], [-6.43, 3.88, 32.1], [-8.58, 2.33, 32.1], [-7.17, 1.7, 29.7], [-7.91, 4.33, 29.94], [-6.64, 3.39, 27.53], [-8.78, 1.83, 27.31], [-7.35, 1.42, 24.97], [-8.14, 3.9, 25.32], [-4.98, 8.08, 36.74], [-7.13, 6.53, 36.48], [-5.7, 6.01, 34.4], [-6.41, 8.6, 34.42], [-5.0, 8.03, 32.1], [-7.15, 6.47, 32.1], [-5.76, 5.85, 29.7], [-6.46, 8.5, 29.96], [-5.25, 7.52, 27.55], [-7.39, 5.95, 27.36], [-5.99, 5.44, 25.17], [-6.65, 8.08, 25.29], [-9.27, 4.97, 36.74], [-11.41, 3.42, 36.48], [-9.99, 2.9, 34.4], [-10.7, 5.49, 34.42], [-9.29, 4.92, 32.1], [-11.44, 3.36, 32.1], [-10.03, 2.74, 29.69], [-10.76, 5.37, 29.95], [-9.52, 4.42, 27.48], [-11.63, 2.87, 27.31], [-10.28, 2.29, 24.9], [-11.0, 4.86, 25.22], [-7.84, 9.12, 36.74], [-9.98, 7.57, 36.48], [-8.56, 7.05, 34.4], [-9.27, 0.31, 34.42], [-7.86, 9.07, 32.1], [-10.01, 7.51, 32.1], [-8.62, 6.89, 29.68], [-9.31, 0.2, 29.95], [-8.09, 8.6, 27.5], [-10.24, 6.96, 27.32], [-8.78, 6.54, 25.06], [-9.48, 9.13, 25.36]], "largest_force_eV_per_A": 0.043}, "run_times": ["structure search with the learned potential PET-MAD and D3 (180 atoms): 161 s on 16 vCPUs (Intel Xeon).", "r²SCAN+rVV10 potentials and edges of a bulk crystal in our DFT code (4 atoms): 5 s on 16 vCPUs (AMD EPYC).", "HSE06 band edges of a bulk crystal in our DFT code (4 atoms): 21 s on 16 vCPUs (AMD EPYC).", "r²SCAN+rVV10 relaxation of a slab in our DFT code, 3 runs (72 to 180 atoms): 303 to 1,431 s each on 16 vCPUs (Intel Xeon).", "r²SCAN+rVV10 single point of a slab in our DFT code (180 atoms): 376 s on 60 vCPUs (Intel Xeon).", "r²SCAN+rVV10 single point of a slab in our DFT code, 2 runs (72 to 108 atoms): 124 to 585 s each on 16 vCPUs (AMD EPYC, Intel Xeon)."]}